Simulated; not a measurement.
{"material": "F-43m ZnTe(110) on Pnma P₂O₅(100)", "family": "junctions of semiconductors and insulators", "design": {"substrate": "P2O5", "film": "ZnTe", "fit": 1}, "method": "One abrupt interface between two stoichiometric slabs in vacuum, at 0 K, with the film strained to the substrate. Indices are on the axes of each space group's standard setting. Each crystal was relaxed beforehand in r²SCAN+rVV10 in VASP. The learned potential PET-MAD ranked its faces and endings, and with D3 chose the arrangement, and but for magnetic metals and some other magnets set the film's thinning and inner displacements and each slab's far face, which DFT holds as they are. r²SCAN+rVV10 in our DFT code (PAW, 480 eV, dipole correction) relaxed up to 6 Å on each side of the interface, and the same atoms of each slab alone, for up to three pairs of endings. The values are those of the pair with the highest work of separation less the cost of its two cuts, which is the potential's less what the bare slabs gain in DFT. Band edges are those of the unstrained bulk crystals in HSE06, plus any spin–orbit shift from r²SCAN in VASP, lined up by the atoms' potentials in each slab's middle, and followed to the interface along any field there.", "check_against_measurements": {"summary": "The valence offsets were compared with published measurements on 103 pairs, whatever face was measured, and the conduction offsets on 40, many of them derived from measured gaps. They were 0.91 and 0.93 eV off (root mean square). Half of the valence offsets were within 0.38 eV, but 19 missed by over 1 eV, and the worst by 3.9 eV. Sorted afterwards, those with a face that is said to be made neutral by a partly filled plane, or with a warning of a field, did no better than predicting no change, and those with a gap of over 6 eV were about 1.2 eV off. The work and the dipole are unchecked. About a fifth of the library was added after this comparison: most of its magnets, ordered alloys and semimetals, every crystal of over 24 atoms, and those with Pr, Nd or a noble gas.", "properties": {"valence offset": {"bar": "missed, with a mean error in a change of 0.92 eV, against a bar of 0.35 and 1.76 for predicting no change", "least_change_taken_as_resolved": "0.95 eV"}, "conduction offset": {"bar": "missed, with a mean error in a change of 0.70 eV, against a bar of 0.35 and 1.42 for predicting no change", "least_change_taken_as_resolved": "0.95 eV"}}}, "known_limit": "Our DFT code often warns that a k-mesh, which is shifted off Γ, lacks the crystal's symmetry. For 107 bulk crystals with that warning, the HSE06 gaps were within 0.1 eV of VASP's. Its effect on the slabs is untested.", "warnings": ["Only those faces of P₂O₅ that have small cells were tried, so it may have one of lower energy.", "Nothing tests how far the two crystals would react in time, or whether this interface could be grown. Other faces, endings or oxygen contents can give very different values."], "substrate": {"formula": "P2O5", "space_group": "Pnma", "lattice_lengths_A": [9.046, 4.888, 7.095], "face": "(100)", "cells_in_the_ending": 1, "outer_planes_before_relaxing": "O, P at 1.4 Å, O₃ at 1.7 Å, PO at 2.6 Å", "on_the_relaxed_bare_face": "each element's outermost atom lies at a depth of 0.0 Å for O and 1.3 Å for P", "hse06_gap_eV": 7.61, "r2scan_rvv10_gap_without_spin_orbit_coupling_eV": 6.35, "spin_orbit_coupling_included": false, "bare_ionisation_energy_eV": 10.91, "bare_electron_affinity_eV": 3.3}, "film": {"formula": "ZnTe", "space_group": "F-43m", "lattice_lengths_A": [6.085, 6.085, 6.085], "face": "(110)", "cells_in_the_ending": 1, "outer_planes_before_relaxing": "ZnTe, ZnTe at 2.2 Å", "on_the_relaxed_bare_face": "each element's outermost atom lies at a depth of 0.0 Å for Te and 0.7 Å for Zn", "note": "The lattice lengths are the unstrained crystal's, and the bare levels the strained film's.", "hse06_gap_eV": 2.03, "r2scan_rvv10_gap_without_spin_orbit_coupling_eV": 1.83, "spin_orbit_coupling_included": true, "bare_ionisation_energy_eV": 5.36, "bare_electron_affinity_eV": 3.33}, "fit": "4 cells of ZnTe(110) on 3 of P₂O₅(100), with [1-10] along [011], in 104.0 Å² and 240 atoms; the film is strained by +1.0% and −1.6% in the plane and +0.4% along its normal", "values": {"valence_offset_eV": 5.6, "conduction_offset_eV": 0.02, "work_of_separation_J_per_m2": 0.08, "shortest_distance_across_A": 2.64, "interface_dipole_eV": 0.05, "alignment": "between types I and II, as the two conduction edges are nearly level"}, "standard_errors": {}, "definitions": {"valence_offset_eV": "The film's valence edge less the substrate's.", "conduction_offset_eV": "The film's conduction edge less the substrate's.", "work_of_separation_J_per_m2": "The energy to part the interface into two relaxed slabs, with the film still strained.", "shortest_distance_across_A": "The shortest distance between an atom of the substrate and one of the film.", "interface_dipole_eV": "How far joining raises the film's levels against the substrate's, from where a common vacuum level puts them."}, "search": ["the learned potential PET-MAD, with D3's dispersion, relaxed 32 placings, and has a work of separation of 0.25 J/m² for this one", "P₂O₅ ends, before relaxing and in one cell of its face, in O, P at 1.4 Å, O₃ at 1.7 Å, PO at 2.6 Å", "ZnTe ends, before relaxing and in one cell of its face, in ZnTe, ZnTe at 2.2 Å"], "other_endings": [], "bonding": "shortest distance across 2.64 Å (Zn–O, the film's atom first); contacts within 1.17 times their covalent radii and 0.7 Å of both atoms' shortest: none", "structure": {"cell_A": [[4.888, 7.095, 0.0], [-9.775, 7.095, 0.0], [0.0, 0.0, 51.84]], "symbols": "O P O O O O P P O O O O P O O P O O O O P P O O O O P O O P O O O O P P O O O O P O O P O O O O P P O O O O P O O P O O O O P P O O O O P O O P O O O O P P O O O O P O O P O O O O P P O O O O P O O P O O O O P P O O O O P O O P O O O O P P O O O O P O O P O O O O P P O O O O P O O P O O O O P P O O O O P O O P O O O O P P O O O O P O Zn Te Zn Te Zn Te Zn Te Zn Te Zn Te Zn Te Zn Te Zn Te Zn Te Zn Te Zn Te Zn Te Zn Te Zn Te Zn Te Zn Te Zn Te Zn Te Zn Te Zn Te Zn Te Zn Te Zn Te Zn Te Zn Te Zn Te Zn Te Zn Te Zn Te Zn Te Zn Te Zn Te Zn Te Zn Te Zn Te", "substrate_atoms": 168, "positions_from_the_learned_potential_A": [[-6.12, 6.56, 6.72], [-6.11, 5.93, 8.02], [-4.88, 4.97, 8.3], [-2.44, 12.05, 8.31], [-1.22, 9.32, 8.42], [-6.11, 6.87, 9.3], [-3.66, 12.01, 9.31], [-1.22, 8.43, 9.56], [-3.67, 10.47, 9.66], [-3.67, 12.97, 10.38], [-4.88, 8.52, 10.55], [-2.45, 8.52, 10.55], [-3.67, 9.47, 10.87], [-1.22, 11.25, 11.22], [-3.67, 9.99, 12.22], [-6.11, 4.65, 12.59], [-4.89, 5.58, 12.93], [-7.32, 5.58, 12.93], [-1.22, 8.22, 13.02], [-1.22, 10.71, 13.76], [-3.67, 12.72, 13.91], [-1.22, 9.17, 14.1], [-3.67, 7.16, 14.25], [-3.67, 11.77, 14.99], [-4.88, 9.13, 15.08], [-2.45, 9.13, 15.08], [-3.67, 8.2, 15.42], [-6.11, 6.48, 15.75], [-3.67, 7.71, 16.79], [-6.11, 5.99, 17.12], [-4.89, 5.06, 17.46], [-2.44, 12.16, 17.46], [-1.22, 9.51, 17.54], [-6.11, 7.03, 18.29], [-3.67, 12.11, 18.44], [-1.22, 8.56, 18.62], [-3.67, 10.57, 18.77], [-3.67, 13.06, 19.52], [-4.88, 8.61, 19.6], [-2.45, 8.61, 19.6], [-3.67, 9.54, 19.93], [-1.21, 11.16, 20.39], [-3.69, 10.04, 21.3], [-6.13, 4.6, 21.73], [-4.9, 5.52, 22.09], [-7.32, 5.6, 22.0], [-1.26, 8.23, 22.27], [-1.36, 10.73, 22.99], [-3.7, 12.89, 22.9], [-1.27, 9.2, 23.34], [-3.7, 7.25, 23.27], [-3.83, 12.08, 24.09], [-4.76, 9.43, 23.86], [-2.41, 9.01, 24.44], [-3.84, 8.29, 24.45], [-4.34, 7.8, 25.71], [3.65, 6.56, 6.72], [3.67, 5.93, 8.02], [-4.88, 12.07, 8.3], [2.45, 4.96, 8.31], [-6.11, 9.32, 8.42], [3.67, 6.87, 9.3], [1.22, 4.91, 9.31], [-6.11, 8.43, 9.56], [1.22, 3.37, 9.66], [1.22, 5.88, 10.38], [0.01, 1.43, 10.55], [-7.34, 8.52, 10.55], [1.22, 2.37, 10.87], [-6.11, 11.25, 11.22], [1.22, 2.89, 12.22], [-6.11, 11.74, 12.59], [-4.89, 12.67, 12.93], [2.45, 5.58, 12.93], [-6.11, 8.22, 13.02], [-6.11, 10.71, 13.76], [1.22, 5.63, 13.91], [-6.11, 9.17, 14.1], [-8.55, 7.16, 14.25], [1.22, 4.67, 14.99], [0.01, 2.03, 15.08], [-7.34, 9.13, 15.08], [-8.55, 8.2, 15.42], [3.67, 6.48, 15.75], [-8.55, 7.71, 16.79], [3.67, 5.99, 17.12], [-4.89, 12.16, 17.46], [2.45, 5.06, 17.46], [-6.11, 9.51, 17.54], [3.67, 7.03, 18.29], [1.22, 5.02, 18.44], [-6.11, 8.56, 18.62], [1.22, 3.48, 18.77], [1.22, 5.97, 19.52], [0.01, 1.51, 19.6], [-7.34, 8.61, 19.6], [1.22, 2.44, 19.93], [-6.13, 11.48, 20.11], [1.25, 2.94, 21.31], [-6.11, 11.96, 21.48], [-4.89, 12.88, 21.86], [2.44, 5.77, 21.91], [-6.09, 8.3, 22.0], [-6.11, 10.9, 22.61], [1.29, 5.74, 22.98], [-6.05, 9.38, 22.96], [-8.49, 7.37, 23.12], [1.4, 4.86, 24.11], [0.08, 1.99, 24.42], [-7.27, 9.38, 23.98], [-8.32, 8.29, 24.37], [-7.92, 7.6, 25.6], [-1.24, 6.56, 6.72], [-1.22, 5.93, 8.02], [0.01, 4.97, 8.3], [-2.44, 4.96, 8.31], [-1.22, 2.23, 8.42], [-1.22, 6.87, 9.3], [-3.66, 4.91, 9.31], [-1.22, 1.34, 9.56], [-3.67, 3.37, 9.66], [-3.67, 5.88, 10.38], [0.01, 8.52, 10.55], [2.43, 8.52, 10.55], [1.22, 9.47, 10.87], [-1.22, 4.16, 11.22], [-3.67, 2.89, 12.22], [-1.22, 4.65, 12.59], [-0.01, 5.58, 12.93], [-2.44, 5.58, 12.93], [-1.22, 1.13, 13.02], [-1.22, 3.62, 13.76], [-3.67, 5.63, 13.91], [-1.22, 2.08, 14.1], [1.22, 7.16, 14.25], [-3.67, 4.67, 14.99], [0.01, 9.13, 15.08], [-2.45, 2.03, 15.08], [1.22, 8.2, 15.42], [-1.22, 6.48, 15.75], [1.22, 7.71, 16.79], [-1.22, 5.99, 17.12], [-0.01, 5.06, 17.46], [-2.44, 5.06, 17.46], [-1.22, 2.42, 17.54], [-1.22, 7.03, 18.29], [-3.67, 5.02, 18.44], [-1.22, 1.47, 18.62], [-3.67, 3.48, 18.77], [-3.67, 5.97, 19.52], [0.01, 8.61, 19.6], [2.44, 8.61, 19.6], [1.22, 9.54, 19.95], [-1.2, 4.08, 20.47], [-3.67, 2.91, 21.33], [-1.2, 4.64, 21.8], [-0.01, 5.63, 22.1], [-2.43, 5.56, 22.11], [-1.2, 1.19, 22.32], [-1.15, 3.67, 23.08], [-3.68, 5.68, 23.07], [-1.16, 2.14, 23.4], [1.25, 7.3, 23.33], [-3.67, 4.85, 24.26], [0.03, 9.22, 24.28], [-2.37, 2.04, 24.45], [1.22, 8.24, 24.58], [1.11, 7.6, 25.9], [-0.31, 8.04, 44.38], [-4.97, 14.05, 45.12], [3.75, 7.75, 42.85], [1.28, 6.85, 42.74], [-4.83, 11.31, 40.59], [-4.85, 13.96, 40.63], [3.73, 7.76, 38.45], [1.27, 6.86, 38.45], [0.06, 7.76, 36.29], [-4.84, 13.95, 36.29], [3.73, 7.76, 34.13], [1.27, 6.86, 34.13], [-0.02, 7.79, 32.0], [-4.76, 13.92, 32.05], [3.72, 7.71, 29.96], [1.26, 6.86, 29.93], [0.2, 7.99, 27.82], [4.54, 6.91, 27.67], [-5.2, 11.59, 44.38], [-0.08, 10.51, 45.12], [-1.14, 11.3, 42.85], [-3.61, 10.4, 42.74], [0.06, 7.77, 40.59], [0.03, 10.41, 40.63], [-1.16, 11.31, 38.45], [-3.62, 10.4, 38.45], [-4.82, 11.31, 36.29], [0.05, 10.4, 36.29], [-1.16, 11.31, 34.13], [-3.62, 10.4, 34.13], [-4.8, 11.28, 31.95], [-0.0, 10.44, 31.96], [-1.14, 11.36, 29.7], [-3.59, 10.38, 29.79], [-5.3, 11.52, 28.23], [0.02, 10.56, 27.52], [-2.76, 4.5, 44.38], [-7.41, 10.51, 45.12], [1.3, 4.2, 42.85], [-1.17, 3.3, 42.74], [-7.28, 7.77, 40.59], [-7.3, 10.41, 40.63], [1.29, 4.21, 38.45], [-1.17, 3.31, 38.45], [-2.38, 4.21, 36.29], [-7.28, 10.4, 36.29], [1.29, 4.21, 34.13], [-1.17, 3.31, 34.13], [-2.43, 4.24, 32.01], [-7.27, 10.4, 31.98], [1.3, 4.21, 29.79], [-1.14, 3.25, 29.96], [-2.63, 4.45, 28.24], [2.24, 3.45, 27.5], [-7.64, 8.04, 44.38], [-2.53, 6.96, 45.12], [-3.58, 7.75, 42.85], [-6.05, 6.85, 42.74], [-2.39, 4.22, 40.59], [-2.41, 6.86, 40.63], [-3.6, 7.76, 38.45], [-6.06, 6.86, 38.45], [-7.27, 7.76, 36.29], [-2.4, 6.86, 36.29], [-3.6, 7.76, 34.13], [-6.06, 6.86, 34.13], [-7.19, 7.75, 31.88], [-2.47, 6.88, 31.95], [-3.56, 7.72, 29.63], [-6.09, 6.91, 29.63], [-7.77, 7.97, 27.79], [-2.14, 6.86, 27.62]], "relaxed_positions_A": [[-6.12, 6.56, 6.72], [-6.11, 5.93, 8.02], [-4.88, 4.97, 8.3], [-2.44, 12.05, 8.31], [-1.22, 9.32, 8.42], [-6.11, 6.87, 9.3], [-3.66, 12.01, 9.31], [-1.22, 8.43, 9.56], [-3.67, 10.47, 9.66], [-3.67, 12.97, 10.38], [-4.88, 8.52, 10.55], [-2.45, 8.52, 10.55], [-3.67, 9.47, 10.87], [-1.22, 11.25, 11.22], [-3.67, 9.99, 12.22], [-6.11, 4.65, 12.59], [-4.89, 5.58, 12.93], [-7.32, 5.58, 12.93], [-1.22, 8.22, 13.02], [-1.22, 10.71, 13.76], [-3.67, 12.72, 13.91], [-1.22, 9.17, 14.1], [-3.67, 7.16, 14.25], [-3.67, 11.77, 14.99], [-4.88, 9.13, 15.08], [-2.45, 9.13, 15.08], [-3.67, 8.2, 15.42], [-6.11, 6.48, 15.75], [-3.67, 7.71, 16.79], [-6.11, 5.99, 17.12], [-4.89, 5.06, 17.46], [-2.44, 12.16, 17.46], [-1.22, 9.51, 17.54], [-6.11, 7.03, 18.29], [-3.67, 12.11, 18.44], [-1.22, 8.56, 18.62], [-3.67, 10.57, 18.77], [-3.67, 13.06, 19.52], [-4.88, 8.61, 19.6], [-2.45, 8.61, 19.6], [-3.67, 9.54, 19.94], [-1.21, 11.16, 20.4], [-3.69, 10.05, 21.3], [-6.14, 4.61, 21.75], [-4.91, 5.53, 22.09], [-7.33, 5.61, 21.97], [-1.28, 8.26, 22.26], [-1.36, 10.74, 22.99], [-3.72, 12.91, 22.88], [-1.28, 9.2, 23.35], [-3.71, 7.25, 23.27], [-3.84, 12.07, 24.05], [-4.78, 9.42, 23.87], [-2.44, 9.03, 24.43], [-3.86, 8.29, 24.47], [-4.35, 7.77, 25.71], [3.65, 6.56, 6.72], [3.67, 5.93, 8.02], [-4.88, 12.07, 8.3], [2.45, 4.96, 8.31], [-6.11, 9.32, 8.42], [3.67, 6.87, 9.3], [1.22, 4.91, 9.31], [-6.11, 8.43, 9.56], [1.22, 3.37, 9.66], [1.22, 5.88, 10.38], [0.01, 1.43, 10.55], [-7.34, 8.52, 10.55], [1.22, 2.37, 10.87], [-6.11, 11.25, 11.22], [1.22, 2.89, 12.22], [-6.11, 11.74, 12.59], [-4.89, 12.67, 12.93], [2.45, 5.58, 12.93], [-6.11, 8.22, 13.02], [-6.11, 10.71, 13.76], [1.22, 5.63, 13.91], [-6.11, 9.17, 14.1], [-8.55, 7.16, 14.25], [1.22, 4.67, 14.99], [0.01, 2.03, 15.08], [-7.34, 9.13, 15.08], [-8.55, 8.2, 15.42], [3.67, 6.48, 15.75], [-8.55, 7.71, 16.79], [3.67, 5.99, 17.12], [-4.89, 12.16, 17.46], [2.45, 5.06, 17.46], [-6.11, 9.51, 17.54], [3.67, 7.03, 18.29], [1.22, 5.02, 18.44], [-6.11, 8.56, 18.62], [1.22, 3.48, 18.77], [1.22, 5.97, 19.52], [0.01, 1.51, 19.6], [-7.34, 8.61, 19.6], [1.22, 2.45, 19.95], [-6.14, 11.47, 20.11], [1.25, 2.95, 21.31], [-6.13, 11.96, 21.48], [-4.9, 12.87, 21.83], [2.43, 5.77, 21.89], [-6.09, 8.32, 21.98], [-6.11, 10.9, 22.62], [1.27, 5.77, 22.96], [-6.07, 9.37, 22.98], [-8.52, 7.39, 23.06], [1.37, 4.85, 24.07], [0.05, 2.0, 24.39], [-7.31, 9.38, 23.95], [-8.35, 8.27, 24.37], [-7.96, 7.54, 25.55], [-1.24, 6.56, 6.72], [-1.22, 5.93, 8.02], [0.01, 4.97, 8.3], [-2.44, 4.96, 8.31], [-1.22, 2.23, 8.42], [-1.22, 6.87, 9.3], [-3.66, 4.91, 9.31], [-1.22, 1.34, 9.56], [-3.67, 3.37, 9.66], [-3.67, 5.88, 10.38], [0.01, 8.52, 10.55], [2.43, 8.52, 10.55], [1.22, 9.47, 10.87], [-1.22, 4.16, 11.22], [-3.67, 2.89, 12.22], [-1.22, 4.65, 12.59], [-0.01, 5.58, 12.93], [-2.44, 5.58, 12.93], [-1.22, 1.13, 13.02], [-1.22, 3.62, 13.76], [-3.67, 5.63, 13.91], [-1.22, 2.08, 14.1], [1.22, 7.16, 14.25], [-3.67, 4.67, 14.99], [0.01, 9.13, 15.08], [-2.45, 2.03, 15.08], [1.22, 8.2, 15.42], [-1.22, 6.48, 15.75], [1.22, 7.71, 16.79], [-1.22, 5.99, 17.12], [-0.01, 5.06, 17.46], [-2.44, 5.06, 17.46], [-1.22, 2.42, 17.54], [-1.22, 7.03, 18.29], [-3.67, 5.02, 18.44], [-1.22, 1.47, 18.62], [-3.67, 3.48, 18.77], [-3.67, 5.97, 19.52], [0.01, 8.61, 19.6], [2.44, 8.61, 19.6], [1.22, 9.54, 19.96], [-1.21, 4.11, 20.44], [-3.67, 2.91, 21.34], [-1.21, 4.66, 21.79], [-0.03, 5.65, 22.06], [-2.45, 5.57, 22.09], [-1.21, 1.22, 22.27], [-1.15, 3.69, 23.04], [-3.69, 5.68, 23.07], [-1.18, 2.14, 23.38], [1.24, 7.32, 23.28], [-3.67, 4.82, 24.23], [0.01, 9.21, 24.27], [-2.41, 2.07, 24.38], [1.21, 8.23, 24.59], [1.15, 7.55, 25.86], [-0.27, 7.99, 44.53], [-4.93, 14.0, 45.26], [3.79, 7.69, 42.99], [1.32, 6.8, 42.88], [-4.79, 11.26, 40.73], [-4.81, 13.9, 40.77], [3.78, 7.71, 38.6], [1.32, 6.8, 38.6], [0.11, 7.71, 36.44], [-4.79, 13.9, 36.44], [3.78, 7.71, 34.28], [1.32, 6.8, 34.28], [0.04, 7.73, 32.17], [-4.73, 13.87, 32.15], [3.77, 7.65, 30.04], [1.33, 6.78, 30.1], [0.04, 7.97, 28.22], [4.65, 6.86, 27.74], [-5.15, 11.54, 44.53], [-0.04, 10.45, 45.26], [-1.1, 11.24, 42.99], [-3.56, 10.34, 42.88], [0.1, 7.71, 40.73], [0.08, 10.36, 40.77], [-1.11, 11.25, 38.6], [-3.57, 10.35, 38.6], [-4.78, 11.25, 36.44], [0.09, 10.35, 36.44], [-1.11, 11.25, 34.28], [-3.57, 10.35, 34.28], [-4.76, 11.23, 32.11], [0.05, 10.37, 32.08], [-1.1, 11.28, 29.85], [-3.56, 10.32, 29.92], [-5.23, 11.47, 28.34], [0.05, 10.49, 27.63], [-2.71, 4.44, 44.53], [-7.37, 10.45, 45.26], [1.35, 4.15, 42.99], [-1.12, 3.25, 42.88], [-7.23, 7.71, 40.73], [-7.25, 10.36, 40.77], [1.33, 4.16, 38.6], [-1.13, 3.25, 38.6], [-2.33, 4.16, 36.44], [-7.24, 10.35, 36.44], [1.33, 4.16, 34.28], [-1.13, 3.25, 34.28], [-2.37, 4.19, 32.17], [-7.23, 10.35, 32.1], [1.34, 4.15, 29.9], [-1.1, 3.2, 30.08], [-2.59, 4.37, 28.37], [2.32, 3.34, 27.6], [-7.6, 7.99, 44.53], [-2.48, 6.9, 45.26], [-3.54, 7.69, 42.99], [-6.01, 6.8, 42.88], [-2.34, 4.16, 40.73], [-2.36, 6.81, 40.77], [-3.56, 7.71, 38.6], [-6.02, 6.8, 38.6], [-7.22, 7.71, 36.44], [-2.35, 6.8, 36.44], [-3.56, 7.71, 34.28], [-6.02, 6.8, 34.28], [-7.16, 7.71, 32.09], [-2.42, 6.83, 32.07], [-3.5, 7.67, 29.75], [-6.01, 6.83, 29.86], [-7.71, 7.93, 28.21], [-2.17, 6.79, 27.66]], "largest_force_eV_per_A": 0.044}, "run_times": ["structure search with the learned potential PET-MAD and D3 (240 atoms): 1,157 s on 16 vCPUs (AMD EPYC).", "r²SCAN+rVV10 potentials and edges of a bulk crystal in our DFT code, 2 runs (2 to 28 atoms): 4 to 7 s each on 16 vCPUs (AMD EPYC).", "HSE06 band edges of a bulk crystal in our DFT code (28 atoms): 6 s on 60 vCPUs (AMD EPYC).", "HSE06 band edges of a bulk crystal in our DFT code (2 atoms): 26 s on 16 vCPUs (Intel Xeon).", "r²SCAN+rVV10 relaxation of a slab in our DFT code, 3 runs (72 to 240 atoms): 72 to 1,411 s each on 16 vCPUs (Intel Xeon).", "r²SCAN+rVV10 single point of a slab in our DFT code, 3 runs (72 to 240 atoms): 85 to 410 s each on 16 vCPUs (Intel Xeon)."]}